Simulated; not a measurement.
{"formula": "Ca3Y3Si4", "space_group": "Amm2", "property": "orbital make-up of the electronic states", "method": {"name": "r²SCAN, with Löwdin's projections of the states", "program": "our DFT code", "known_error": "In our tests on 61 crystals, our DFT code and VASP agreed within 0.05 eV on a centre and 1 point on a share nine times in ten, but another choice of orbitals often changes a share by 10 to 60% of itself, and typically moves a centre by 0.1 eV, or by 0.3 for an early metal's d and 0.7 for a metal's p."}, "notes": ["Our DFT code projects the states on free atoms' orbitals, made orthogonal by Löwdin's method, and our own script averages over energy, so counts and shares are approximate.", "A shell's centre is the mean energy of the middle 80% of its filled states, over all its element's atoms, and its marks are the means around their 10% and 90% points. Its count includes its share of the bonds, so a formally empty shell has one too.", "Energies are from the Fermi level, and states are counted down to −17 eV. A shell may have gaps between its marks, so its centre is a mean and needn't be a level. Weight in a distant band can pull a mark far out, and the centre too.", "Densities of states are of both spins, and are converged to about 5%, except beside narrow peaks and in dips. Those at the Fermi level are averaged over about 0.1 eV, so beside a steep edge they take in its tail.", "The rest of the states lies in shells that aren't named, such as most elements' outer s, or in no orbital, as between the atoms. Most metals' empty p shells aren't projected on, so their neighbours' counts and shares take in part of that weight.", "The empty d shell of Ca is projected on for the shares, and not for the counts.", "The d shells of Ca and Y are wide enough to take in part of the neighbours' states, so their weight in the filled states and at the Fermi level can be too high."], "structure": {"cell": {"a": 4.303, "b": 10.605, "c": 10.806}, "sites": [["Ca", "2a", 0, 0, 0], ["Ca", "4e", 0.5, 0.2469, 0.0729], ["Y", "2a", 0, 0, 0.6474], ["Y", "4d", 0, 0.1763, 0.3246], ["Si", "2b", 0.5, 0, 0.2192], ["Si", "2b", 0.5, 0, 0.4407], ["Si", "4e", 0.5, 0.1142, 0.8176]], "relaxed_in": "r²SCAN", "starting_structure": "a guess, made by putting other elements into a known structure and scaling its cell"}, "values": {"filled_shells": {"Y 4d": {"electrons_per_atom": 2.2, "centre_eV": -1.61, "lower_mark_eV": -5.8, "upper_mark_eV": -0.2}, "Si 3p": {"electrons_per_atom": 3.5, "centre_eV": -2.14, "lower_mark_eV": -4.5, "upper_mark_eV": -0.6}}, "states_at_the_fermi_level_per_eV_per_atom": 0.45, "mean_states_per_eV_per_atom_in_ranges_from_the_fermi_level": {"−1.5 to 0 eV": 0.61, "−0.3 to 0 eV": 0.63, "0 to 0.3 eV": 0.33, "0 to 1.5 eV": 0.59}, "shares_at_the_fermi_level_percent": {"Y 4d": 43, "Si 3p": 23, "Ca 3d": 20, "the rest": 13}, "states_at_the_fermi_level_per_eV_per_atom_of_its_element": {"Ca 3d": 0.3, "Y 4d": 0.65, "Si 3p": 0.26}}, "ground_state": {"method": "r²SCAN", "program": "our DFT code", "energy_above_hull_meV_per_atom": 60, "magnetic_order": "none"}, "notes_on_the_results": {"notes": ["Within 1.5 eV of the Fermi level the density of states, per eV and atom and averaged over about 0.1 eV, is highest (1.01) at −0.35 eV. It stays above half of that from −0.97 to −0.08 eV. Within 1.5 eV of the Fermi level it is lowest (0.25) at +0.40 eV."]}, "run_times": {"this_property": ["Our DFT code, r²SCAN single point with density of states, 2 runs (10 atoms, 200 k-points, 1,215-point k-mesh for the density of states): 35 to 36 s each on 16 vCPUs (AMD EPYC).", "Of these, the runs added for the analysis of the shells (methods run: r²SCAN) used 9.6 vCPU-minutes.", "Of these, the runs added for the analysis of the Fermi level (methods run: r²SCAN) used 9.3 vCPU-minutes.", "A calculation may also rest on runs that weren't added for it."]}}